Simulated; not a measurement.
{"subject": "Diffusion of O as an interstitial along the coincidence interface of Al-terminated θ-CuAl2(001) with O-terminated α-quartz SiO2(0001)", "series": ["Interstitials diffusing along the coincidence interface of Al-terminated θ-CuAl2(001) with O-terminated α-quartz SiO2(0001), in which the moving element changes", "Diffusion of O as an interstitial along interfaces of CuAl2 (θ phase), in which the liner or cap changes"], "method": "Plane-wave PAW r²SCAN, at a cutoff of 540 eV, with no spin–orbit coupling, zero-point energy, tunnelling or entropy. The periodic cell has 175 sites and one defect, 8.5 Å from its images. Its size is fixed, as are the atoms at its second interface, 12.2 Å away through the CuAl2 and 10.4 Å on the other side. The perfect crystal's cell has 96 sites, and meshes that are about as dense. A learned potential proposed the defect's forms and the hops between them, some of several atoms at once, from 4.5 Å into the CuAl2, where heights are negative, to 1.0 Å beyond the interface. The guest wasn't tried on the sites of the SiO2 or inside that, where it may lie lower. An optimiser of ours then relaxed on r²SCAN's forces the forms that might be lowest, and the forms and saddles of the lowest routes, aiming at 0.03 eV/Å, on 4 k-points and with a Gaussian smearing of 0.25 eV. Those runs had no spin. Hops in which atoms pass from site to site in a ring round the cell, or that take an antisite about half its width from the rest of the defect, were left out. Each relaxed hop was traced from end to end, in steps that move no atom by more than about 1 Å, so a short one may have no points but its ends and its top. No frequencies were calculated. Each energy is a single point on 22 k-points, with a search for lower electronic states, extrapolated from a smearing of 0.15 eV. There the program solves a few k-points and interpolates to the rest, and the search's trials take a coarser mesh. The other methods are such single points on r²SCAN's deciding structures, on 22 k-points, scaled to their own volume of CuAl2: PBEsol (510 eV, lengths × 1.0011) and RPBE (510 eV, lengths × 1.0199). Lengths, charges and moments are r²SCAN's. A route is a chain of hops that carries O on without end, at least partly along the named direction, and its migration barrier is its highest point over that defect's lowest form. Each migration barrier counts from the lowest state in its own cell, so where the interface binds the mover it can have a higher one than the crystal and still carry more.", "known_errors": "In random cases without a gap, a second search, twice as hard and on another potential, changed the easiest direction's value by 0.03 eV on average (2% of the mean value), and by over 0.1 eV in 4 of 32, and the other direction's by 0.02 eV on average (1% of the mean value), and by over 0.1 eV in 3 of 32. In tests, mostly of metals' grain boundaries, a new search in a cell of about twice the area changed the easiest direction's value by 0.15 eV on average (8% of the mean value), and by over 0.1 eV in 7 of 12, and the other direction's by 0.13 eV on average (6% of the mean value), and by over 0.1 eV in 3 of 11. One ordered boundary or interface at 0 K isn't a real one, which is more disordered and has many routes.", "lab_check": "This sort missed its lab check, of activation energies along wires' interfaces. Differences between liners or caps were off by 0.39 eV, or 128% of their measured size. Real liners and caps are often amorphous, and ours are crystals.", "clean_interface": {"method": "r²SCAN", "surface_cells_of_wire_and_partner": [3, 5], "angle_between_their_shortest_lattice_vectors_deg": 15.0, "wire_strain_percent": 0, "partner_principal_strains_percent": [3.5, -0.4], "wire_thickness_A": 12.2, "partner_thickness_A": 10.4, "wire_atoms_in_a_full_layer": 18, "wire_atoms_added_at_the_interface": 0, "wires_outer_layers": [{"atoms": 18, "spacing_from_the_partners_first_layer_A": 1.9}], "pairs_across_the_interface": {"Al-O": {"shortest_A": 1.76, "within_2.24_A": {"pairs_per_nm2": 16.7, "mean_A": 1.89}}, "Al-Si": {"shortest_A": 2.87}, "Cu-O": {"shortest_A": 3.07}, "Cu-Si": {"shortest_A": 4.09}}, "work_of_parting_one_layer_within_the_wire_J_m2": 2.42, "partner": "Every layer of it has distorted, by 0.38 to 1.07 Å.", "found_by": "learned potentials' searches over translations and the number of the wire's formula units, with the lowest forms relaxed in r²SCAN. The orientation and termination were chosen, and the interface was kept sharp."}, "doubts": ["Some of these results are doubtful; see the notes after them."], "in_the_perfect_crystal": [{"defect": "O as an interstitial", "searched": {"PET-MAD": {"starts": 27, "forms": 2, "paths": 23}, "r²SCAN": {"forms": 1, "paths": 1}}, "forms": [{"form": "A", "O": {"neighbours_A": {"Al": [1.92, 1.92, 1.92, 1.92]}, "next_atom_beyond_those_A": 3.07, "Voronoi_volume_A3": 10.5}, "over_the_lowest_form_eV": {"r²SCAN": 0.0}}], "main_hops": [{"hop": 1, "between_forms": ["A", "A"], "atoms_that_move_A": [["O", 2.4]], "O_at_the_top": {"neighbours_A": {"Al": [1.76, 1.76, 1.98]}, "next_atom_beyond_those_A": 2.66, "Voronoi_volume_A3": 10.8, "Bader_charge_e": -1.82}, "top_over_its_two_ends_eV": {"r²SCAN": [1.36, 1.36]}, "top_over_the_lowest_form_eV": {"r²SCAN": 1.36}}], "lowest_route_in_any_direction": {"hops_in_a_repeat": 2, "repeat_A": 4.8, "highest_hop": 1, "migration_barrier_eV": {"r²SCAN": 1.36, "PBEsol": 1.18, "RPBE": 1.07}}}], "at_the_interface": [{"defect": "O as an interstitial", "searched": {"PET-MAD": {"starts": 224, "forms": 90, "paths": 461}, "r²SCAN": {"forms": 20, "paths": 19, "further_tops_looked_at": 25}}, "forms": [{"form": "A", "O": {"height_A": -0.59, "neighbours_A": {"Al": [1.75, 1.82, 1.83]}, "next_atom_beyond_those_A": 2.43, "Voronoi_volume_A3": 13.6}, "atoms_between_sites": ["Al", "Cu", "O", "O"], "host_atoms_well_off_their_sites": 2, "over_the_lowest_form_eV": {"r²SCAN": 0.0}}, {"form": "B", "O": {"height_A": -0.0, "neighbours_A": {"Al": [1.75, 1.86, 1.89]}, "next_atom_beyond_those_A": 2.6, "Voronoi_volume_A3": 11.7}, "atoms_between_sites": ["Al", "O"], "host_atoms_well_off_their_sites": 1, "over_the_lowest_form_eV": {"r²SCAN": 0.47}}, {"form": "C", "O": {"height_A": -1.8, "neighbours_A": {"Al": [1.79, 1.8, 1.82]}, "next_atom_beyond_those_A": 2.71, "Voronoi_volume_A3": 12.8}, "atoms_between_sites": ["Al", "O"], "over_the_lowest_form_eV": {"r²SCAN": 1.1}}, {"form": "D", "O": {"height_A": -2.41, "neighbours_A": {"Al": [1.79, 1.82, 1.83]}, "next_atom_beyond_those_A": 2.8, "Voronoi_volume_A3": 12.0}, "atoms_between_sites": ["Al", "O", "O"], "host_atoms_well_off_their_sites": 1, "over_the_lowest_form_eV": {"r²SCAN": 1.26}}, {"form": "E", "O": {"height_A": -1.72, "neighbours_A": {"Al": [1.77, 1.84, 1.96], "Cu": [2.07]}, "next_atom_beyond_those_A": 2.46, "Voronoi_volume_A3": 11.3}, "over_the_lowest_form_eV": {"r²SCAN": 1.91}}, {"form": "F", "O": {"height_A": -1.42, "neighbours_A": {"Al": [1.85, 1.87, 2.02], "Cu": [2.24]}, "next_atom_beyond_those_A": 2.66, "Voronoi_volume_A3": 11.6}, "over_the_lowest_form_eV": {"r²SCAN": 2.21}}, {"form": "G", "O": {"height_A": -0.82, "neighbours_A": {"Al": [1.74, 1.84], "Cu": [1.97]}, "next_atom_beyond_those_A": 2.67, "Voronoi_volume_A3": 12.1}, "over_the_lowest_form_eV": {"r²SCAN": 2.27}}], "main_hops": [{"hop": 1, "between_forms": ["C", "E"], "atoms_that_move_A": [["O", 2.83], ["Al", 0.96], ["Cu", 0.82]], "O_at_the_top": {"height_A": -1.69, "neighbours_A": {"Al": [1.74, 1.84], "Cu": [2.01]}, "next_atom_beyond_those_A": 2.63, "Voronoi_volume_A3": 11.8}, "top_over_its_two_ends_eV": {"r²SCAN": [1.15, 0.34]}, "top_over_the_lowest_form_eV": {"r²SCAN": 2.25}}, {"hop": 2, "between_forms": ["F", "D"], "atoms_that_move_A": [["O", 1.54]], "O_at_the_top": {"height_A": -1.48, "neighbours_A": {"Al": [1.83, 1.86, 1.95]}, "next_atom_beyond_those_A": 2.53, "Voronoi_volume_A3": 11.6}, "top_over_its_two_ends_eV": {"r²SCAN": [0.06, 1.0]}, "top_over_the_lowest_form_eV": {"r²SCAN": 2.26}}, {"hop": 3, "between_forms": ["F", "G"], "atoms_that_move_A": [["O", 1.01]], "O_at_the_top": {"height_A": -1.29, "neighbours_A": {"Al": [1.79, 1.92, 2.25], "Cu": [2.05]}, "next_atom_beyond_those_A": 2.61, "Voronoi_volume_A3": 11.6}, "top_over_its_two_ends_eV": {"r²SCAN": [0.11, 0.05]}, "top_over_the_lowest_form_eV": {"r²SCAN": 2.32}}, {"hop": 4, "between_forms": ["G", "B"], "atoms_that_move_A": [["O", 1.48], ["Al", 1.17], ["Al", 0.81], ["O", 0.8]], "O_at_the_top": {"height_A": -0.71, "neighbours_A": {"Al": [1.8, 1.9, 2.2], "Cu": [2.08]}, "next_atom_beyond_those_A": 2.68, "Voronoi_volume_A3": 11.7}, "top_over_its_two_ends_eV": {"r²SCAN": [0.09, 1.89]}, "top_over_the_lowest_form_eV": {"r²SCAN": 2.36}}], "lowest_route_along_[010]": {"hops_in_a_repeat": 8, "repeat_A": {"[010]": 6.0, "[-100]": 6.0}, "highest_hop": 4, "migration_barrier_eV": {"r²SCAN": 2.36, "PBEsol": 1.87, "RPBE": 2.19}}, "lowest_route_along_[-100]": {"hops_in_a_repeat": 8, "repeat_A": {"[010]": 6.0, "[-100]": 6.0}, "highest_hop": 4, "migration_barrier_eV": {"r²SCAN": 2.36, "PBEsol": 1.87, "RPBE": 2.19}}}], "result": {"in the perfect crystal": {"migration_barrier_eV": {"r²SCAN": 1.36, "PBEsol": 1.18, "RPBE": 1.07}}, "along [010]": {"migration_barrier_eV": {"r²SCAN": 2.36, "PBEsol": 1.87, "RPBE": 2.19}}, "along [-100]": {"migration_barrier_eV": {"r²SCAN": 2.36, "PBEsol": 1.87, "RPBE": 2.19}}, "segregation_energy_eV_negative_if_bound": {"r²SCAN": -1.43, "PBEsol": -1.11, "RPBE": -1.4}, "easiest_top_over_the_lowest_state_in_the_perfect_crystal_eV": {"r²SCAN": 0.93, "PBEsol": 0.76, "RPBE": 0.79}, "easiest_direction_less_the_perfect_crystal_eV": {"r²SCAN": 1.0, "PBEsol": 0.68, "RPBE": 1.12}, "agreement": "The methods agree on the sign. In r²SCAN, PBEsol and RPBE the migration barrier is higher along the interface. They span 0.44 eV, or 39% of the largest.", "with_the_segregation_energy_counted": {"about": "That difference plus the segregation energy is the change in the activation energy of the flux that this defect carries, while it's dilute and in equilibrium with the perfect crystal. A strongly bound one soon fills its sites, and then gains less. Another defect may carry more.", "easiest_direction_less_the_perfect_crystal_eV": {"r²SCAN": -0.43, "PBEsol": -0.43, "RPBE": -0.29}, "agreement": "The methods agree on the sign. In r²SCAN, PBEsol and RPBE that flux has a lower activation energy along the interface. They span 0.14 eV, or 33% of the largest."}, "log10_rates": {"about": "The common logarithm of (kT/h) exp(−E/kT), per second, with that migration barrier as E. The prefactor is assumed, and entropies and correlation are left out, so it may be off by a few powers of ten. It's for a defect that is already there.", "at_100_C": {"easiest direction": {"r²SCAN": -19.0, "PBEsol": -12.4, "RPBE": -16.7, "spread": 6.6}, "perfect crystal": {"r²SCAN": -5.5, "PBEsol": -3.0, "RPBE": -1.6, "spread": 3.9}}, "at_400_C": {"easiest direction": {"r²SCAN": -4.5, "PBEsol": -0.9, "RPBE": -3.2, "spread": 3.6}, "perfect crystal": {"r²SCAN": 3.0, "PBEsol": 4.3, "RPBE": 5.1, "spread": 2.1}}}}, "structures": {"of": "O as an interstitial, at the interface, relaxed in r²SCAN", "cell_A": [[6.0007, 6.0007, 0.0], [-12.0015, 6.0007, 0.0], [0.117, 0.6609, 22.6178]], "interface_at_z_A": 11.31, "symbols": "Cu Cu Cu Cu Cu Cu Al Al Al Al Al Al Al Al Al Al Al Al Si Si Si Si Si O O O O O O O O O O Cu Cu Cu Cu Cu Cu Al Al Al Al Al Al Al Al Al Al Al Al Cu Cu Cu Cu Cu Cu Al Al Al Al Al Al Al Al Al Al Al Al Cu Cu Cu Cu Cu Cu Al Al Al Al Al Al Al Al Al Al Al Al Cu Cu Cu Cu Cu Cu Al Al Al Al Al Al Al Al Al Al Al Al O O O O O O O O O O Si Si Si Si Si O O O O O O O O O O Si Si Si Si Si O O O O O O O O O O Si Si Si Si Si O O O O O O O O O O Si Si Si Si Si O O O O O O O O O O O", "lowest_form_A": [[-5.81, 2.96, 0.87], [-3.74, 4.12, 1.24], [-5.97, 8.11, 0.37], [-9.64, 8.01, 22.04], [0.27, 1.27, 0.82], [2.13, 6.31, 22.44], [-5.55, 5.51, 0.09], [-1.92, 8.59, 21.19], [-2.03, 5.48, 22.26], [-4.16, 9.25, 1.24], [-5.25, 11.64, 22.08], [-7.88, 6.96, 1.01], [-7.92, 4.22, 0.27], [0.62, 3.66, 0.05], [-0.19, 6.17, 0.82], [4.25, 6.04, 0.82], [3.24, 3.54, 0.2], [-3.19, 2.9, 22.27], [-8.95, 5.58, 20.03], [0.97, 8.28, 19.82], [-7.19, 10.13, 20.23], [-3.84, 6.82, 20.08], [-0.74, 3.49, 20.2], [-2.27, 10.51, 21.09], [2.0, 7.92, 21.02], [-5.87, 10.19, 21.18], [-2.44, 6.66, 20.94], [0.51, 3.32, 21.2], [-0.46, 8.73, 20.32], [-8.46, 9.69, 21.11], [-5.09, 6.61, 21.02], [-2.03, 3.93, 21.16], [-10.15, 6.34, 20.8], [-4.16, 6.73, 1.75], [-1.99, 7.81, 1.08], [-9.87, 5.69, 1.42], [-7.12, 9.68, 1.92], [1.96, 7.01, 1.81], [-1.13, 3.54, 1.74], [-3.0, 8.53, 3.34], [-5.17, 4.73, 3.08], [-0.17, 7.65, 3.1], [-8.03, 5.69, 3.26], [2.79, 2.82, 3.2], [-5.0, 10.49, 3.38], [-6.09, 7.64, 3.07], [3.86, 5.59, 3.33], [-3.16, 2.8, 3.26], [0.88, 4.74, 2.96], [-0.23, 1.6, 3.17], [-2.2, 5.61, 2.87], [-7.05, 3.66, 4.19], [-4.09, 6.61, 4.33], [-7.08, 9.61, 4.36], [-10.14, 6.67, 4.16], [-1.06, 3.69, 4.24], [1.88, 6.68, 4.28], [-6.09, 5.7, 5.49], [-1.99, 7.5, 5.54], [-3.08, 4.62, 5.49], [-5.04, 8.63, 5.54], [-6.17, 11.71, 5.54], [-8.06, 7.58, 5.45], [-3.14, 10.55, 5.48], [0.98, 2.67, 5.49], [-0.06, 5.66, 5.46], [-2.03, 1.61, 5.49], [2.86, 4.58, 5.6], [-5.0, 2.71, 5.44], [-4.06, 6.62, 6.79], [-1.06, 9.62, 6.55], [-10.1, 6.61, 6.65], [-7.08, 9.58, 6.76], [1.98, 6.62, 6.76], [-1.03, 3.65, 6.65], [-3.04, 8.64, 7.9], [-4.91, 4.51, 7.81], [-0.09, 7.54, 7.66], [-7.9, 5.73, 7.62], [-9.13, 8.58, 7.91], [-5.03, 10.49, 7.81], [-6.0, 7.63, 7.97], [4.04, 5.69, 7.94], [-2.99, 2.59, 7.82], [0.92, 4.64, 7.91], [-0.05, 1.6, 8.0], [-2.06, 5.68, 7.92], [-0.91, 9.54, 8.85], [-4.01, 6.76, 9.37], [-6.98, 9.57, 9.25], [-9.96, 6.33, 9.04], [-1.18, 3.7, 9.06], [2.73, 4.38, 9.59], [-5.91, 5.42, 10.2], [-2.08, 7.97, 10.43], [-1.74, 5.41, 10.86], [-5.55, 8.18, 10.84], [-5.47, 11.06, 10.51], [-7.93, 7.31, 10.04], [-8.49, 4.71, 10.1], [-10.43, 7.73, 10.93], [0.62, 4.03, 10.58], [-2.34, 2.68, 10.78], [2.74, 6.16, 11.12], [0.53, 8.59, 10.37], [-2.43, 9.55, 11.57], [2.21, 5.82, 12.72], [-6.31, 7.71, 12.4], [-2.75, 4.13, 11.88], [-11.42, 6.42, 11.82], [-5.34, 4.06, 11.5], [4.18, 7.21, 11.75], [-4.91, 9.73, 11.7], [-0.2, 5.11, 11.89], [-8.8, 7.6, 11.72], [-4.21, 4.23, 12.67], [-0.64, 0.84, 12.82], [-3.61, 9.57, 12.69], [0.72, 5.59, 13.18], [-7.78, 7.88, 12.97], [-3.59, 10.81, 13.7], [0.1, 6.96, 13.79], [-8.14, 9.35, 13.56], [-4.41, 5.69, 13.28], [-0.32, 2.16, 13.66], [-4.32, 3.08, 13.78], [5.12, 5.61, 13.81], [-3.51, 8.17, 13.46], [0.78, 4.44, 14.3], [-8.05, 6.85, 14.19], [-8.83, 5.64, 14.87], [0.96, 7.98, 14.73], [-7.46, 10.34, 14.63], [-3.88, 6.83, 14.29], [-0.05, 3.2, 14.87], [-7.78, 4.65, 15.55], [2.07, 7.13, 15.53], [-6.27, 9.52, 15.39], [-2.54, 6.24, 14.98], [0.78, 2.47, 16.02], [-0.05, 8.69, 15.75], [3.5, 4.86, 15.71], [-5.01, 7.17, 15.37], [-1.45, 3.8, 15.4], [-9.92, 6.17, 15.93], [-0.94, 9.74, 16.57], [2.68, 6.0, 16.51], [-5.74, 8.28, 16.28], [-2.08, 5.13, 16.07], [-10.54, 7.3, 16.91], [-2.01, 8.95, 17.51], [1.5, 5.19, 17.29], [-6.93, 7.5, 17.05], [-3.41, 4.54, 16.77], [-11.7, 6.62, 17.8], [-5.97, 4.68, 17.45], [3.68, 6.78, 17.49], [-4.65, 8.86, 17.33], [-1.02, 5.89, 17.03], [-9.38, 7.97, 17.82], [-4.44, 4.67, 17.99], [4.89, 6.8, 18.57], [-3.41, 9.24, 18.26], [0.19, 5.71, 18.1], [-7.85, 7.8, 18.34], [-3.49, 10.78, 18.73], [0.7, 7.06, 18.78], [-7.15, 9.12, 18.96], [-4.03, 6.08, 18.68], [-1.13, 2.19, 19.36], [-4.26, 3.46, 19.01], [4.65, 5.62, 19.62], [-3.44, 8.4, 19.69], [-0.39, 4.68, 19.18], [-7.85, 6.63, 19.46], [-3.94, 1.81, 10.72]], "top_of_the_easiest_route_A": [[-5.81, 2.96, 0.87], [-3.74, 4.12, 1.24], [-5.97, 8.11, 0.37], [-9.64, 8.01, 22.04], [0.27, 1.27, 0.82], [2.13, 6.31, 22.44], [-5.55, 5.51, 0.09], [-1.92, 8.59, 21.19], [-2.03, 5.48, 22.26], [-4.16, 9.25, 1.24], [-5.25, 11.64, 22.08], [-7.88, 6.96, 1.01], [-7.92, 4.22, 0.27], [0.62, 3.66, 0.05], [-0.19, 6.17, 0.82], [4.25, 6.04, 0.82], [3.24, 3.54, 0.2], [-3.19, 2.9, 22.27], [-8.95, 5.58, 20.03], [0.97, 8.28, 19.82], [-7.19, 10.13, 20.23], [-3.84, 6.82, 20.08], [-0.74, 3.49, 20.2], [-2.27, 10.51, 21.09], [2.0, 7.92, 21.02], [-5.87, 10.19, 21.18], [-2.44, 6.66, 20.94], [0.51, 3.32, 21.2], [-0.46, 8.73, 20.32], [-8.46, 9.69, 21.11], [-5.09, 6.61, 21.02], [-2.03, 3.93, 21.16], [-10.15, 6.34, 20.8], [-4.2, 6.75, 1.76], [-2.0, 7.81, 1.08], [-9.87, 5.69, 1.42], [-7.15, 9.69, 1.96], [1.94, 7.04, 1.81], [-1.14, 3.61, 1.74], [-2.99, 8.55, 3.34], [-5.2, 4.78, 3.09], [-0.19, 7.71, 3.11], [-8.05, 5.73, 3.28], [2.78, 2.85, 3.2], [-5.03, 10.49, 3.39], [-6.13, 7.69, 3.12], [3.81, 5.63, 3.35], [-3.18, 2.85, 3.27], [0.87, 4.8, 2.98], [-0.27, 1.64, 3.15], [-2.22, 5.66, 2.86], [-7.08, 3.72, 4.22], [-4.12, 6.67, 4.36], [-7.13, 9.67, 4.44], [-10.17, 6.69, 4.12], [-1.08, 3.76, 4.24], [1.85, 6.74, 4.29], [-6.13, 5.76, 5.5], [-2.05, 7.58, 5.58], [-3.09, 4.7, 5.51], [-5.11, 8.7, 5.63], [-6.2, 11.75, 5.53], [-8.12, 7.65, 5.51], [-3.17, 10.6, 5.49], [0.97, 2.71, 5.42], [-0.12, 5.75, 5.49], [-2.06, 1.69, 5.48], [2.78, 4.64, 5.66], [-5.04, 2.8, 5.46], [-4.12, 6.71, 6.82], [-1.1, 9.69, 6.58], [-10.12, 6.64, 6.64], [-7.19, 9.68, 6.88], [1.94, 6.76, 6.74], [-1.01, 3.7, 6.63], [-3.13, 8.72, 7.93], [-5.02, 4.66, 7.86], [-0.14, 7.61, 7.75], [-7.95, 5.81, 7.66], [-9.28, 8.68, 8.02], [-5.14, 10.57, 7.86], [-6.1, 7.74, 8.1], [3.91, 5.78, 8.02], [-3.04, 2.83, 7.8], [0.96, 4.85, 8.02], [-0.1, 1.59, 7.78], [-2.12, 5.75, 7.96], [-1.0, 9.61, 8.88], [-4.12, 6.79, 9.42], [-7.26, 9.73, 9.43], [-10.09, 6.39, 9.07], [-1.11, 3.84, 8.97], [2.1, 7.05, 9.24], [-6.01, 5.39, 10.27], [-2.15, 8.01, 10.42], [-1.92, 5.4, 10.78], [-5.66, 8.17, 10.88], [-5.59, 11.08, 10.59], [-8.07, 7.34, 10.1], [-8.62, 4.74, 10.1], [-10.62, 7.75, 10.95], [0.65, 4.1, 10.65], [-2.35, 2.35, 10.74], [3.31, 5.52, 10.76], [0.52, 8.52, 10.32], [-2.54, 9.57, 11.56], [1.95, 5.13, 11.87], [-6.4, 7.66, 12.42], [-2.83, 3.95, 11.68], [-11.54, 6.44, 11.89], [-5.4, 3.96, 11.54], [3.91, 6.91, 11.97], [-5.02, 9.72, 11.75], [-0.46, 5.07, 11.87], [-8.94, 7.6, 11.79], [-4.18, 4.17, 12.6], [-0.76, 0.8, 12.92], [-3.69, 9.57, 12.7], [0.73, 5.47, 12.9], [-7.87, 7.88, 13.0], [-3.64, 10.82, 13.7], [0.49, 6.95, 13.49], [-8.12, 9.39, 13.56], [-4.28, 5.67, 13.17], [-0.46, 2.2, 13.64], [-4.18, 3.12, 13.82], [5.16, 5.62, 14.0], [-3.55, 8.17, 13.48], [0.88, 4.42, 14.12], [-8.14, 6.9, 14.25], [-8.83, 5.6, 14.87], [1.09, 7.93, 14.64], [-7.42, 10.28, 14.7], [-3.84, 6.79, 14.25], [0.03, 3.22, 14.8], [-7.72, 4.59, 15.43], [2.15, 7.07, 15.48], [-6.24, 9.42, 15.4], [-2.49, 6.24, 14.95], [0.94, 2.42, 15.85], [-0.07, 8.55, 15.59], [3.52, 4.76, 15.8], [-4.99, 7.06, 15.35], [-1.26, 3.89, 15.46], [-9.88, 6.06, 16.01], [-0.89, 9.66, 16.45], [2.69, 5.95, 16.53], [-5.68, 8.18, 16.28], [-2.02, 5.18, 16.08], [-10.5, 7.29, 16.86], [-1.96, 8.95, 17.45], [1.46, 5.18, 17.26], [-6.86, 7.43, 17.08], [-3.31, 4.53, 16.78], [-11.71, 6.71, 17.75], [-5.87, 4.59, 17.29], [3.66, 6.77, 17.51], [-4.57, 8.8, 17.29], [-1.03, 5.99, 17.06], [-9.34, 7.96, 17.78], [-4.4, 4.64, 17.95], [4.89, 6.81, 18.56], [-3.35, 9.23, 18.23], [0.19, 5.72, 18.1], [-7.82, 7.79, 18.34], [-3.47, 10.75, 18.72], [0.73, 7.04, 18.8], [-7.14, 9.11, 18.96], [-4.06, 6.05, 18.68], [-1.15, 2.19, 19.37], [-4.26, 3.44, 18.99], [4.69, 5.61, 19.6], [-3.4, 8.38, 19.65], [-0.4, 4.67, 19.16], [-7.85, 6.63, 19.47], [-0.59, 2.66, 10.6]]}, "notes_on_the_results": {"doubts": ["For O as an interstitial, at the interface: its lowest form also has Al, Cu and O of the clean cell over 0.7 Å from any site, as when the guest pushes an atom aside or takes its place, or the other material flexes. Its routes don't pass that form, so its barriers assume equilibrium between the forms, and leaving it may take more."]}, "run_times": ["search for forms and paths on the learned potential PET-MAD, 2 runs (176 atoms): 57 to 10,736 s each on 16 vCPUs (AMD EPYC, AMD EPYC 9755).", "r²SCAN relaxations of forms, paths and saddles in the DFT code, 42 runs (97 to 176 atoms): 108 to 8,305 s each on 8 vCPUs (AMD EPYC, Intel Xeon).", "search for forms and paths on the learned potential PET-MAD, 24 runs (97 to 176 atoms): 2 to 1,601 s each on 8 vCPUs (AMD EPYC, AMD EPYC 9755, Intel Xeon).", "r²SCAN relaxations of forms, paths and saddles in the DFT code, 16 runs (176 atoms): 9 to 74 s each on one H100.", "force constants on the learned potential PET-MAD, from which DFT's optimiser starts, 9 runs (176 atoms): 50 to 83 s each on 8 vCPUs (AMD EPYC, AMD EPYC 9755).", "r²SCAN single point, with a search for lower electronic states, in the DFT code, 11 runs (176 atoms): 38 to 49 s each on one H100.", "PBEsol stresses of the perfect crystal, for its lattice, in the DFT code (6 atoms): 51 s on 16 vCPUs (AMD EPYC).", "PBEsol single point, with a search for lower electronic states, in the DFT code, 3 runs (176 atoms): 25 to 32 s each on one H100.", "RPBE stresses of the perfect crystal, for its lattice, in the DFT code (6 atoms): 49 s on 16 vCPUs (AMD EPYC).", "RPBE single point, with a search for lower electronic states, in the DFT code, 3 runs (176 atoms): 23 to 40 s each on one H100.", "r²SCAN single point, with a search for lower electronic states, in the DFT code (175 atoms): 35 s on one H200.", "PBEsol single point, with a search for lower electronic states, in the DFT code (175 atoms): 23 s on one H200.", "RPBE single point, with a search for lower electronic states, in the DFT code (175 atoms): 29 s on one H200.", "r²SCAN single point, with a search for lower electronic states, in the DFT code, 3 runs (96 to 97 atoms): 567 to 1,043 s each on 8 vCPUs (AMD EPYC, Intel Xeon).", "PBEsol single point, with a search for lower electronic states, in the DFT code, 3 runs (96 to 97 atoms): 271 to 347 s each on 8 vCPUs (AMD EPYC, Intel Xeon).", "RPBE single point, with a search for lower electronic states, in the DFT code, 3 runs (96 to 97 atoms): 272 to 378 s each on 8 vCPUs (AMD EPYC, Intel Xeon)."]}